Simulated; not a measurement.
{"film": "amorphous In–Ga–Zn oxide (In:Ga:Zn = 1:2:1)", "defect": "one added Cl", "series": "Added Cl atoms in amorphous In–Ga–Zn oxide (In:Ga:Zn = 1:2:1), from site to site", "method": "Plane-wave PAW DFT in our DFT code, at the one k-point (¼, ¼, ¼) and at the film's own fixed lattice. r²SCAN found the structures, with the middle of a smooth cutoff at 330 eV in the searches and then at 540 eV. HSE06, DD-PBE0 and HISS are single points at those structures, at 510 eV. DD-PBE0 has 1/ε∞ = 0.287 of exact exchange, by the film's calculated ε∞, and HISS is a double range-separated hybrid. An even number of electrons was relaxed without spin, and then tested for a lower magnetic state in r²SCAN, but not in the hybrids. \"HSE06, relaxed\" is no single point, but has each structure converged again in HSE06. At each charge DFT relaxed starting structures about the site. Where a first round of those gave a form of the wanted sort, with an even number of electrons, a learned potential proposed more. The lowest form of that sort was taken, which needn't be the lowest in the cell. Where hops were searched, it then settled, step by step, into any lower minimum that it reaches with its charge kept, either over less than 0.2 eV or, if that minimum is no hop away, by a way no higher than its lowest hop. The film wasn't annealed about it. Only the ion Cl⁻ was searched, between the film's atoms or in the place of an O that it pushes out. The first starts lay within about 3.5 Å of the chosen O, and were followed wherever they relaxed to. A hop moves the defect by over 1.5 Å, or changes which anions are bonded to each other. It keeps its charge all the way, and in r²SCAN has a barrier back of at least 0.15 eV. Ways on which the charge leaves for a band weren't aimed at, and don't count. A move of under 2.5 Å counts only if the ion both loses a metal and gains one. Changing places with an O was hardly searched. A hop may only cross the void that it's in, and leaving that can take several times as much, so the lowest doesn't show how mobile it is. A hop's barrier is r²SCAN's highest saddle over the start, with no zero-point energy or correction for images. Where it has several, those within 0.1 eV of that one were tested too, and some lower ones, as where its prefactor is large. Its rate adds the waiting time over any of them that lengthens the wait by a quarter or more in some method. An untested one may still be the slowest. A rate is along that one way, and counts no time in any minimum but the start. A hop's end may fall further. A single hop may be undone, so these aren't the activation energies of diffusion. Climbing-image nudged elastic bands (NEBs) ran towards the likeliest neighbouring minima. A saddle was sought at each hump, and any that converged was relaxed down both sides, until saddles, or NEBs with no hump, joined the two ends, or a few rounds had run. The lowest hops found are given, with each sort of end in turn. Rates are from harmonic transition-state theory with quantum modes and no thermal expansion, times Skodje and Truhlar's tunnelling factor for a parabolic barrier. A prefactor is one saddle's rate divided by exp(−barrier/kT), so it includes the zero-point energy, which the barrier leaves out. Every method's rate has r²SCAN's prefactor, in which any other mode within 15 cm⁻¹ of zero counts as 15. The modes are the whole cell's, at the lower cutoff. Structures and charges are r²SCAN's. A way that was still unjoined after a few rounds of NEBs was dropped, unless those put it under every joined hop, in which case more were run. In, Ga and Zn count as bonded to O, F or N within 2.65, 2.35 and 2.5 Å, and to Cl within 0.35 more. Two anions are bonded within 2.1 Å, or 2.3 with Cl. A metal's count of O leaves out an added O₂. Its bond to O is broken or made if it passes that length by 0.15 Å on both sides.", "film's_making": "The film is modelled by 8 cubic, periodic and stoichiometric cells of 171 atoms, with no surface and no hydrogen of their own. A learned potential cooled each from a melt, at 10 K/ps from 1,900 to 700 K, at no pressure. r²SCAN relaxed the cells to zero pressure, though a cube keeps a shear stress of about 1 GPa, and aged them: it put a vacancy (neutral, and +2) or a proton at each O, or a hydride beside each metal atom, relaxed, undid that and relaxed again, and kept any form that was over 0.04 eV lower with no O–O or metal–metal bond. A wider search can still find lower ones. A sputtered or ALD film isn't made so, and its structure may differ.", "known_errors": "At 14 sites of seven such defects in two compositions, r²SCAN's search was repeated with about twice the starts and paths. Two, of F and Cl in an O's place, found lower starts and hadn't ended. Of the others' 14 lowest barriers, eight stayed within 0.05 eV, and six fell, by 3 to 23%, so a lower hop is often missed. Converged again in cells four times as large, in r²SCAN at the lower cutoff, 13 barriers moved by 0.06 eV (root mean square; 4% of their mean), and one of them by about 20%. Another, which moves 26 atoms, didn't converge there. At the same structures, 94 r²SCAN barriers, none of them O₂'s, differed in VASP by 0.05 eV (root mean square; 4% of their mean), and the oxide ion's by 9%. Against the RPA at the same structures, 131 barriers of F, Cl, N₂ and the oxide ion differed by 8% in r²SCAN, 4% in HSE06, 5% in DD-PBE0 and 14% in HISS (root mean squares, over their mean of 1.3 eV). These defects' prefactors weren't tested, and nor was the harmonic approximation.", "lab_check": "We know of no measured barrier or rate that is surely this defect's, so these values are unchecked.", "cell": {"atoms": "In18 Ga36 Zn18 O99", "side_Å": 12.83, "film's_density_g/cm³": 5.66}, "site": "cell 3, site 150, an O that was chosen at random, apart from its cell's others", "charges": [{"charge": "−1", "start": {"it_is": "a chloride ion", "its_anions": [{"atom": "Cl", "its_metals_(and_how_many_O_each_has)": "Zn at 2.32 Å (3 O), Zn at 2.51 Å (4 O)", "Bader_charge_e": -0.69}]}, "search": "67 relaxations at neighbouring places, 72 NEBs and 75 saddles, some of which may be the same", "hops": [{"hop": "Cl moves to another place", "its_move_Å": 2.52, "its_metals": {"kept": "none", "lost": "Zn2", "gained": "InGa2Zn"}, "saddles_on_the_way": 1, "film's_change": {"furthest_move": "Cl by 2.52 Å", "move_over_0.5_Å": "1 Cl, 3 O and 1 Zn", "bonds_broken": "1 In–O, 3 Ga–O and 1 Zn–O", "bonds_made": "1 Zn–O"}, "saddle": {"its_unstable_mode_moves_most": "Cl", "its_anions": [{"atom": "Cl", "its_metals_(and_how_many_O_each_has)": "Ga at 2.50 Å (4 O), In at 2.62 Å (5 O)", "Bader_charge_e": -0.68}], "atoms_within_3.5_Å_of_the_moving_Cl_xyz": "Cl 0.00 0.00 0.00; Ga 2.06 1.41 -0.03; In -2.60 0.34 -0.03; O 2.55 0.01 1.27; O -2.14 -0.65 1.82; O -1.77 1.73 -1.48; O 2.71 0.04 -1.17; Ga 2.56 -1.51 0.12; O 1.12 2.62 -1.10; Ga -1.27 0.68 2.70; Zn -0.86 0.80 -2.89; O -0.17 -2.60 -1.92; O 1.43 -2.64 1.25; Zn -0.76 3.26 -0.56; O 0.34 0.24 3.45", "imaginary_wavenumber_cm⁻¹": 85}, "end": {"it_is": "a chloride ion", "its_anions": [{"atom": "Cl", "its_metals_(and_how_many_O_each_has)": "Ga at 2.35 Å (4 O), Ga at 2.41 Å (4 O), Zn at 2.76 Å (5 O), In at 2.79 Å (5 O)", "Bader_charge_e": -0.67}]}, "end_over_the_start_eV": {"r²SCAN": 0.55, "HSE06": 0.51, "DD-PBE0": 0.5, "HISS": 0.4, "HSE06, relaxed": 0.48}, "barrier_eV": {"r²SCAN": 1.07, "HSE06": 1.02, "DD-PBE0": 0.99, "HISS": 0.89, "HSE06, relaxed": 1.01}, "barrier's_range_across_methods": {"eV": 0.18, "percent_of_their_mean": 18}, "zero-point_change_eV": 0.03, "rates": {"100 °C": {"prefactor_THz": 12.0, "log10_of_the_rate_per_second": {"r²SCAN": -1.4, "HSE06": -0.7, "DD-PBE0": -0.4, "HISS": 1.0, "HSE06, relaxed": -0.6}, "range_in_decades": 2.4}, "250 °C": {"prefactor_THz": 15.0, "log10_of_the_rate_per_second": {"r²SCAN": 2.9, "HSE06": 3.4, "DD-PBE0": 3.6, "HISS": 4.6, "HSE06, relaxed": 3.4}, "range_in_decades": 1.7}, "400 °C": {"prefactor_THz": 17.0, "log10_of_the_rate_per_second": {"r²SCAN": 5.2, "HSE06": 5.6, "DD-PBE0": 5.8, "HISS": 6.6, "HSE06, relaxed": 5.7}, "range_in_decades": 1.3}}}, {"hop": "Cl moves to another place", "its_move_Å": 4.78, "its_metals": {"kept": "none", "lost": "Zn2", "gained": "InGaZn"}, "saddles_on_the_way": 7, "film's_change": {"furthest_move": "Cl by 4.78 Å", "move_over_0.5_Å": "1 Cl, 16 O, 5 Ga and 2 Zn", "bonds_broken": "4 In–O, 7 Ga–O and 5 Zn–O", "bonds_made": "4 In–O, 3 Ga–O and 4 Zn–O"}, "saddle": {"its_unstable_mode_moves_most": "Cl", "its_anions": [{"atom": "Cl", "its_metals_(and_how_many_O_each_has)": "Zn at 2.25 Å (5 O), In at 2.50 Å (6 O), Ga at 2.69 Å (5 O)", "Bader_charge_e": -0.66}], "atoms_within_3.5_Å_of_the_moving_Cl_xyz": "Cl 0.00 0.00 0.00; Zn -2.14 0.00 0.70; In 1.25 -0.36 -2.13; O 1.64 -1.97 -0.67; Ga -0.35 2.52 0.86; Ga 1.61 -1.89 1.08; O -0.86 1.17 2.35; O -1.97 2.06 0.02; O 1.44 2.07 1.46; O 2.00 -0.58 2.27; O -2.65 -1.61 -0.42; Ga 0.90 0.78 2.96; O -0.17 0.96 -3.08; O 2.85 0.99 -1.18; O -0.28 -1.79 -2.82; O -1.96 -1.52 2.45", "imaginary_wavenumber_cm⁻¹": 48}, "end": {"it_is": "a chloride ion", "its_anions": [{"atom": "Cl", "its_metals_(and_how_many_O_each_has)": "Zn at 2.34 Å (4 O), Ga at 2.38 Å (5 O), In at 2.48 Å (6 O)", "Bader_charge_e": -0.64}]}, "end_over_the_start_eV": {"r²SCAN": 2.39, "HSE06": 2.29, "DD-PBE0": 2.23, "HISS": 2.01, "HSE06, relaxed": 2.28}, "barrier_eV": {"r²SCAN": 2.62, "HSE06": 2.49, "DD-PBE0": 2.43, "HISS": 2.23, "HSE06, relaxed": 2.49}, "barrier's_range_across_methods": {"eV": 0.39, "percent_of_their_mean": 16}, "zero-point_change_eV": 0.11, "other_saddles_that_slow_it": [{"over_r²SCAN's_highest_eV": {"r²SCAN": -0.09, "HSE06": -0.14, "DD-PBE0": -0.16, "HISS": -0.22}, "imaginary_wavenumber_cm⁻¹": 51, "zero-point_change_eV": 0.13, "prefactor_THz": {"100 °C": 0.18, "250 °C": 0.39, "400 °C": 0.54}}], "rates": {"100 °C": {"prefactor_THz": 0.52, "log10_of_the_rate_per_second": {"r²SCAN": -23.8, "HSE06": -22.0, "DD-PBE0": -21.2, "HISS": -18.5, "HSE06, relaxed": -21.9}, "range_in_decades": 5.3}, "250 °C": {"prefactor_THz": 1.0, "log10_of_the_rate_per_second": {"r²SCAN": -13.4, "HSE06": -12.0, "DD-PBE0": -11.5, "HISS": -9.5, "HSE06, relaxed": -12.0}, "range_in_decades": 3.9}, "400 °C": {"prefactor_THz": 1.3, "log10_of_the_rate_per_second": {"r²SCAN": -7.7, "HSE06": -6.6, "DD-PBE0": -6.2, "HISS": -4.6, "HSE06, relaxed": -6.6}, "range_in_decades": 3.1}}, "notes": ["Its rates count the other saddle given too, while the barrier and the prefactor beside them are those of r²SCAN's highest alone. A height over it is from single points at both saddles, as the search left them, with spin tested only at a narrow gap. Relaxed HSE06 takes HSE06's.", "Much of the cell rearranges on the way, so its barrier and prefactor may depend strongly on the cell's size."]}], "barriers_of_the_other_hops_that_were_found,_in_r²SCAN_at_the_lower_cutoff_eV": [2.7, 2.73, 2.88, 3.0, 3.1], "notes": ["While its hops were searched, it settled 0.27 eV under the first search's lowest form, in r²SCAN, and they start from there."]}], "note_on_the_runs": "A run of rough relaxations has up to four, with the time of all and the steps of the longest.", "run_times": ["rough r²SCAN relaxations of a search, in our DFT code, 19 runs (172 atoms): 162 to 2,577 s each on 4 vCPUs (AMD EPYC, AMD EPYC 9755, Intel Xeon).", "rough r²SCAN bands, with their saddles and descents, in our DFT code, 72 runs (172 atoms): 215 to 7,415 s each on 4 vCPUs (AMD EPYC, AMD EPYC 9755, Intel Xeon).", "r²SCAN saddle search and single point, in our DFT code, 2 runs (172 atoms): 256 to 313 s each on 8 vCPUs (Intel Xeon).", "single points in HSE06, DD-PBE0, HISS, with the search for lower states, in our DFT code, 4 runs (172 atoms): 39 to 43 s each on one H100.", "HSE06 saddle search and single point, in our DFT code, 2 runs (172 atoms): 33 to 37 s each on one H100.", "r²SCAN relaxation and single point, in our DFT code, 2 runs (172 atoms): 265 to 325 s each on 8 vCPUs (Intel Xeon).", "HSE06 relaxation and single point, in our DFT code, 2 runs (172 atoms): 27 to 35 s each on one H100.", "the whole cell's rough r²SCAN force constants, by finite differences, in our DFT code, 5 runs (172 atoms): 177 to 239 s each on one H100.", "single points in r²SCAN, HSE06, DD-PBE0, HISS, with the search for lower states, in our DFT code, 3 runs (172 atoms): 41 to 62 s each on one H100."]}